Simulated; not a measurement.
{"formula": "Sb3SCl7", "space_group": "Cm", "property": "Bader charges", "method": {"name": "r²SCAN+rVV10, with Bader's analysis of the density", "program": "our DFT code", "known_error": "In our tests on over 100 crystals, our DFT code's and VASP's mean charges of an element differed by 0.01 e in the median, and by about 0.3 e at most, in perchlorates, where our DFT code's match a calculation with all the electrons."}, "notes": ["Sites are numbered by element in the order of the structure's list, and are given only where an element's atoms differ by 0.05 e or more.", "A Bader charge is not an oxidation state: in a salt it's usually smaller, and in an alloy it also counts how the atoms share the space.", "Our own script averages the atoms' charges, and gives any maximum of the density on a bond between two like atoms of a non-metal or metalloid to those atoms.", "The values leave out spin–orbit coupling.", "The remaining notes are on the crystal's structure and ground state.", "The gap of a halide in r²SCAN+rVV10 is typically 25 to 35% too narrow, by our tests."], "structure": {"cell": {"a": 11.454, "b": 7.798, "c": 9.327, "beta": 126.95}, "sites": [["Sb", "2a", 0, 0, 0], ["Sb", "4b", 0.2319, 0.2453, 0.469], ["S", "2a", 0.0349, 0, 0.2937], ["Cl", "2a", 0.436, 0, 0.6188], ["Cl", "2a", 0.538, 0, 0.3063], ["Cl", "2a", 0.9498, 0, 0.6241], ["Cl", "4b", 0.2511, 0.2628, 0.2286], ["Cl", "4b", 0.3219, 0.2737, 0.8877]], "relaxed_in": "r²SCAN+rVV10", "starting_structure": "a guess, made by putting other elements into a known structure and scaling its cell"}, "values": {"mean_charges_e": {"Sb": 1.59, "S": -0.8, "Cl": -0.57}, "charges_of_unlike_sites_e": {"Cl1": -0.58, "Cl2": -0.57, "Cl3": -0.62, "Cl4": -0.54, "Cl5": -0.57}, "mean_basin_volumes_Å3": {"Sb": 22.0, "S": 27.8, "Cl": 32.5}}, "ground_state": {"method": "r²SCAN+rVV10", "program": "our DFT code", "energy_above_hull_meV_per_atom": 60, "magnetic_order": "none"}, "notes_on_the_results": {"notes": ["The basins leave out 4% of the cell, where the density is under 0.001 electrons per bohr³."]}, "run_times": {"this_property": ["Our DFT code, r²SCAN+rVV10 single point with Bader charges (11 atoms, 120 k-points): 22 s on 16 vCPUs (Intel Xeon)."]}}